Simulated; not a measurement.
{"formula": "Sc8Ni3", "space_group": "C2/m", "property": "plasma frequency and Fermi velocity", "method": {"name": "r²SCAN", "program": "The DFT code and BoltzTraP2 26.3.1", "known_error": "In our tests on 28 metals, its plasma frequencies missed the measured ones by 13% in the median and were mostly too high, most of all in the magnets Fe and FeSn, at 1.7 and 2.6 times the measured."}, "notes": ["BoltzTraP2 interpolated the bands from 783 irreducible k-points. The sums over the Fermi surface are at 300 K, without spin–orbit coupling. The plasma frequency is Drude's, unscreened. All electrons are taken to have one mean free path λ, which isn't calculated. Correlations that make electrons heavier are left out.", "These are the figures of the magnetic order that is given, and can change much with that order."], "caution": "The crystal's structure or ground state is in some doubt; see the notes after the results.", "structure": {"cell": {"a": 15.67, "b": 4.658, "c": 6.208, "beta": 108.94}, "sites": [["Sc", "4i", 0.0963, 0, 0.4504], ["Sc", "4i", 0.1704, 0, 0.9726], ["Sc", "4i", 0.3024, 0, 0.6889], ["Sc", "4i", 0.4674, 0, 0.2105], ["Ni", "2a", 0, 0, 0], ["Ni", "4i", 0.3181, 0, 0.3005]], "relaxed_in": "r²SCAN", "starting_structure": "a guess, made by putting other elements into another crystal's structure, and relaxing or resizing it with learned potentials"}, "values": {"plasma_frequency_eV": 1.53, "rms_fermi_velocity_1e5_m_per_s": 1.59, "resistivity_times_mean_free_path_1e-16_ohm_m2": 36.4, "lowest_plasma_frequency_eV": 1.2, "highest_plasma_frequency_eV": 1.72, "resistivity_times_mean_free_path_along_best_axis_1e-16_ohm_m2": 29.2, "resistivity_times_mean_free_path_along_worst_axis_1e-16_ohm_m2": 54.1, "spin_polarisation_of_current_percent": 15}, "ground_state": {"method": "r²SCAN", "program": "dft", "energy_above_hull_meV_per_atom": 12, "magnetic_order": "ferromagnetic", "kind_of_order_is_decided_in_this_method": false}, "notes_on_the_results": {"notes": ["The plasma frequency is 1.72 eV along b, 1.63 at 12° from c and 1.20 at 12° from the normal to the bc plane, with a root mean square of 1.53.", "The resistivity times λ is 29.2 × 10⁻¹⁶ Ω m² along b, 33.6 at 6° from c and 54.1 at 6° from the normal to the bc plane, with a harmonic mean of 36.4.", "The mean plasma frequency is 1.16 eV for the majority spin and 1.00 eV for the minority spin, which add in squares. In these sums the two spins have 0.41 and 0.28 states per eV and atom, with root-mean-square velocities of 1.57 and 1.62 × 10⁵ m/s. With one relaxation time, the current's spin polarisation is 15%, in favour of the majority spin.", "The remaining notes are on the crystal's structure and ground state.", "The magnetic order is undecided, since the lowest states are too close to rank with confidence. DFT often gives a metal weak moments that the real one lacks, so this one's may not be real."]}, "run_times": {"this_property": ["r²SCAN single point with band energies, 6 runs (11 atoms, 432 k-points, spin-polarised): from 40 s (bands at 320 k-points) to 67 s (bands at 304 k-points) on 16 vCPUs (AMD EPYC), summing to 5.4 min.", "BoltzTraP2, band interpolation and Boltzmann transport, 3 runs (11 atoms): from 4 s (16 bands, 112 irreducible k-points) to 7 s (17 bands, 783 irreducible k-points) on 4 vCPUs (AMD EPYC), summing to 15 s.", "Together these used 88 vCPU-minutes."]}}